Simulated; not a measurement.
{"formula": "Mg3In11", "space_group": "Immm", "property": "plasma frequency and Fermi velocity", "method": {"name": "r²SCAN", "program": "The DFT code and BoltzTraP2 26.3.1", "known_error": "In our tests on 28 metals, its plasma frequencies missed the measured ones by 13% in the median and were mostly too high, most of all in the magnets Fe and FeSn, at 1.7 and 2.6 times the measured."}, "notes": ["BoltzTraP2 interpolated the bands from 4780 irreducible k-points. The sums over the Fermi surface are at 300 K, without spin–orbit coupling. The plasma frequency is Drude's, unscreened. All electrons are taken to have one mean free path λ, which isn't calculated. Correlations that make electrons heavier are left out."], "caution": "The crystal's structure or ground state is in some doubt; see the notes after the results.", "structure": {"cell": {"a": 4.53, "b": 14.191, "c": 11.252}, "sites": [["Mg", "2a", 0, 0, 0], ["Mg", "4i", 0, 0, 0.2861], ["In", "2d", 0.5, 0, 0.5], ["In", "4h", 0, 0.145, 0.5], ["In", "8l", 0, 0.2591, 0.1464], ["In", "8l", 0, 0.3915, 0.3631]], "relaxed_in": "r²SCAN", "starting_structure": "a guess, made by putting other elements into another crystal's structure, and relaxing or resizing it with learned potentials"}, "values": {"plasma_frequency_eV": 6.06, "rms_fermi_velocity_1e5_m_per_s": 9.55, "resistivity_times_mean_free_path_1e-16_ohm_m2": 13.7, "lowest_plasma_frequency_eV": 4.9, "highest_plasma_frequency_eV": 6.63, "resistivity_times_mean_free_path_along_best_axis_1e-16_ohm_m2": 11.8, "resistivity_times_mean_free_path_along_worst_axis_1e-16_ohm_m2": 19.1}, "ground_state": {"method": "r²SCAN", "program": "dft", "energy_above_hull_meV_per_atom": 64, "magnetic_order": "none"}, "notes_on_the_results": {"notes": ["The plasma frequency is 6.63 eV along b, 6.50 along a and 4.90 along c, with a root mean square of 6.06. On their own k-mesh, these sums have 0.40 states per eV and atom at the Fermi level.", "The resistivity times λ is 11.8 × 10⁻¹⁶ Ω m² along b, 12.1 along a and 19.1 along c, with a harmonic mean of 13.7.", "The remaining notes are on the crystal's structure and ground state.", "The crystal's relaxation moved far from the starting structure."]}, "run_times": {"this_property": ["r²SCAN single point with band energies, 13 runs (14 atoms, 135 k-points): from 12 s (bands at 121 k-points) to 2.6 min (bands at 1,593 k-points) on 16 vCPUs, summing to 14 min.", "BoltzTraP2, band interpolation and Boltzmann transport, 5 runs (14 atoms, 9 bands): from 5 s (44 irreducible k-points) to 25 s (1,781 irreducible k-points) on 4 vCPUs (AMD EPYC), summing to 64 s.", "BoltzTraP2, band interpolation and Boltzmann transport (14 atoms, 9 bands, 4,780 irreducible k-points): 92 s on 32 vCPUs (AMD EPYC).", "Together these used 4.6 vCPU-hours."]}}